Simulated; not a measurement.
{"formula": "Fr(H2SeO3)(HSeO3)", "space_group": "P1", "property": "orbital make-up of the electronic states", "method": {"name": "r²SCAN, with Löwdin's projections of the states", "program": "our DFT code", "known_error": "In our tests on 61 crystals, our DFT code and VASP agreed within 0.05 eV on a centre and 1 point on a share nine times in ten, but another choice of orbitals often changes a share by 10 to 60% of itself, and typically moves a centre by 0.1 eV, or by 0.3 for an early metal's d and 0.7 for a metal's p."}, "notes": ["Our DFT code projects the states on free atoms' orbitals, made orthogonal by Löwdin's method, and our own script averages over energy, so counts and shares are approximate.", "A shell's centre is the mean energy of the middle 80% of its filled states, over all its element's atoms, and its marks are the means around their 10% and 90% points. Its count includes its share of the bonds, so a formally empty shell has one too.", "Energies are from the valence-band top, and states are counted down to −12 eV. A shell may have gaps between its marks, so its centre is a mean and needn't be a level. Weight in a distant band can pull a mark far out, and the centre too.", "The shares of the highest filled and the lowest empty state are means over any states that are degenerate with them. Those within 0.3 eV can differ, since a flatter band nearby can outweigh that state.", "The rest of the states lies in shells that aren't named, such as most elements' outer s, or in no orbital, as between the atoms. Most metals' empty p shells aren't projected on, so their neighbours' counts and shares take in part of that weight.", "These states are calculated without spin–orbit coupling, which would split Se 4p.", "The remaining notes are on the crystal's structure and ground state.", "Nearly all the compounds of Fr from which the hull is built are copies of like elements' compounds, so a missing competing phase is likelier than usual.", "The gap in r²SCAN is typically 20 to 30% too narrow, by our tests."], "caution": "Some of these results are doubtful; see the notes after them.", "structure": {"cell": {"a": 6.007, "b": 6.584, "c": 9.438, "alpha": 92.21, "beta": 106.48, "gamma": 91.51}, "sites": [["Fr", "1a", 0, 0, 0], ["Fr", "1a", 0.2369, 0.5271, 0.3302], ["H", "1a", 0.3645, 0.0522, 0.4112], ["H", "1a", 0.5751, 0.7802, 0.6739], ["H", "1a", 0.5875, 0.2778, 0.1375], ["H", "1a", 0.6402, 0.2977, 0.6492], ["H", "1a", 0.6591, 0.7757, 0.2053], ["H", "1a", 0.8818, 0.4781, 0.9279], ["Se", "1a", 0.3157, 0.0337, 0.6949], ["Se", "1a", 0.5066, 0.5148, 0.9518], ["Se", "1a", 0.7405, 0.0401, 0.3852], ["Se", "1a", 0.9423, 0.5307, 0.6509], ["O", "1a", 0.0273, 0.4357, 0.8201], ["O", "1a", 0.2211, 0.0976, 0.5177], ["O", "1a", 0.4064, 0.7799, 0.6736], ["O", "1a", 0.4318, 0.0254, 0.3239], ["O", "1a", 0.4448, 0.3184, 0.0585], ["O", "1a", 0.4712, 0.7202, 0.0484], ["O", "1a", 0.5715, 0.1601, 0.7614], ["O", "1a", 0.678, 0.3836, 0.5708], ["O", "1a", 0.7776, 0.8001, 0.3053], ["O", "1a", 0.7924, 0.1984, 0.2658], ["O", "1a", 0.8146, 0.5074, 0.0148], ["O", "1a", 0.8405, 0.7583, 0.6762]], "relaxed_in": "r²SCAN", "starting_structure": "a guess, made by putting other elements into another crystal's structure, with its cell estimated from like compounds, by learned potentials and a fit to DFT's volumes"}, "values": {"filled_shells": {"H 1s": {"electrons_per_atom": 0.4, "centre_eV": -6.95, "lower_mark_eV": -11.3, "upper_mark_eV": -2.9}, "Se 4p": {"electrons_per_atom": 2.2, "centre_eV": -4.75, "lower_mark_eV": -7.6, "upper_mark_eV": -1.5}, "O 2p": {"electrons_per_atom": 4.9, "centre_eV": -2.86, "lower_mark_eV": -7.1, "upper_mark_eV": -0.7}}, "shares_within_0.3_eV_of_the_valence_band_top_percent": {"O 2p": 77, "Se 4p": 10, "H 1s": 1, "the rest": 12}, "shares_within_0.3_eV_of_the_conduction_band_bottom_percent": {"Se 4p": 54, "O 2p": 25, "H 1s": 3, "the rest": 18}, "shares_of_the_highest_filled_state_percent": {"O 2p": 76, "Se 4p": 11, "the rest": 13}, "shares_of_the_lowest_empty_state_percent": {"Se 4p": 52, "O 2p": 24, "H 1s": 4, "the rest": 20}}, "ground_state": {"method": "r²SCAN", "program": "our DFT code", "energy_above_hull_meV_per_atom": 0, "magnetic_order": "none"}, "notes_on_the_results": {"notes": ["What a shell has below the lowest energy that is counted, as in the 2s bands of N, O and F, is left out, so its count can be short. That limit may run through a band here, so the marks and centres of H 1s may depend on it."]}, "run_times": {"this_property": ["Our DFT code, r²SCAN single point with density of states (24 atoms, 60 k-points, 540-point k-mesh for the density of states): 2.9 min on 16 vCPUs (Intel Xeon)."]}}